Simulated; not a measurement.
{"series": "The 180° wall on (010), with the tetragonal pattern reversed and the polar layers in register, which is locally Pbca, moving so that the threefold oxygens pass through the cations' plane, into the next tetrahedron along c, in HfO₂, on its own relaxed lattice, with a defect at (0, 0, 0) of the non-polar parent's cell, in a supercell of 336 sites", "what_changes": "the defect", "about": "These values are gathered from the members' own records, and the series may have further members that aren't given here. A pair of members is compared in the methods that have both. The methods disagree on it if two put it in opposite orders, each by more than any stated margin, and it's otherwise too close to tell if one is within that margin. Signs are counted likewise. A percentage is null where the mean size is within the margin. Agreement between methods doesn't show that they're right.", "quantities": [{"quantity": "the defect's binding energy to the wall, in eV", "methods_and_checks": ["Plane-wave PAW DFT at 0 K in the DFT code. The structures are r²SCAN+rVV10's, and the other methods are single points on those, scaled to their own lattices. No measured binding energy was found. In cells of 1.5 to 2.25 times the area, those of 54 cases in wurtzites changed on average by 7% of their mean size (one more took another form), three in PbTiO₃ by 27% and nine in HfO₂ by 23%."], "members": [{"member": "La in place of Hf, with a charge of −1", "r²SCAN+rVV10": 0.088, "r²SCAN": 0.087, "PBEsol": 0.077, "LDA": 0.077, "HSE06": 0.082}, {"member": "Si in place of Hf, neutral", "r²SCAN+rVV10": 0.007, "r²SCAN": 0.007, "PBEsol": 0.007, "LDA": 0.008, "HSE06": 0.007}, {"member": "Sr in place of Hf, with a charge of −2", "note": "HSE06 gives no values. It crashed, or ran out of time or memory.", "r²SCAN+rVV10": 0.109, "r²SCAN": 0.11, "PBEsol": 0.1, "LDA": 0.096}, {"member": "W in place of Hf, with a charge of +2", "note": "HSE06 gives no values. It crashed, or ran out of time or memory.", "r²SCAN+rVV10": -0.008, "r²SCAN": -0.008, "PBEsol": -0.008, "LDA": -0.008}], "agreement": {"margin": 0.02, "all methods": {"on_each_member's_sign": {"agree": 2, "disagree": 0, "too_close_to_tell": 2}, "on_each_pair's_order": {"agree": 4, "disagree": 0, "too_close_to_tell": 2}}, "r²SCAN against r²SCAN+rVV10": {"on_each_member's_sign": {"agree": 2, "disagree": 0, "too_close_to_tell": 2}, "on_each_pair's_order": {"agree": 5, "disagree": 0, "too_close_to_tell": 1}, "mean_difference": 0.0, "mean_absolute_difference_as_percent_of_the_mean_size": 0.9, "mean_absolute_difference_in_changes_between_members_as_percent_of_their_mean_size": 1.4}, "PBEsol against r²SCAN+rVV10": {"on_each_member's_sign": {"agree": 2, "disagree": 0, "too_close_to_tell": 2}, "on_each_pair's_order": {"agree": 5, "disagree": 0, "too_close_to_tell": 1}, "mean_difference": -0.005, "mean_absolute_difference_as_percent_of_the_mean_size": 9.4, "mean_absolute_difference_in_changes_between_members_as_percent_of_their_mean_size": 9.7}, "LDA against r²SCAN+rVV10": {"on_each_member's_sign": {"agree": 2, "disagree": 0, "too_close_to_tell": 2}, "on_each_pair's_order": {"agree": 4, "disagree": 0, "too_close_to_tell": 2}, "mean_difference": -0.00575, "mean_absolute_difference_as_percent_of_the_mean_size": 11.8, "mean_absolute_difference_in_changes_between_members_as_percent_of_their_mean_size": 12.3}, "HSE06 against r²SCAN+rVV10": {"on_each_member's_sign": {"agree": 1, "disagree": 0, "too_close_to_tell": 1}, "on_each_pair's_order": {"agree": 1, "disagree": 0}, "mean_difference": -0.003, "mean_absolute_difference_as_percent_of_the_mean_size": 6.3, "mean_absolute_difference_in_changes_between_members_as_percent_of_their_mean_size": 7.4}}}, {"quantity": "the barrier of the step through the defect, as the mean of its two directions, less the clean wall's, in eV", "methods_and_checks": ["Plane-wave PAW DFT at 0 K in the DFT code. The structures are r²SCAN+rVV10's, and the other methods are single points on those, scaled to their own lattices. These barriers are for a periodic cell, and none has been checked against a measurement. In AlN eight defects' effects on one changed by 100% of their mean size, on average, in a cell of twice the area."], "members": [{"member": "La in place of Hf, with a charge of −1", "r²SCAN+rVV10": 0.03, "r²SCAN": 0.056, "PBEsol": 0.045, "LDA": 0.021, "HSE06": 0.06}, {"member": "Si in place of Hf, neutral", "r²SCAN+rVV10": -0.357, "r²SCAN": -0.374, "PBEsol": -0.357, "LDA": -0.382, "HSE06": -0.424}, {"member": "Sr in place of Hf, with a charge of −2", "note": "HSE06 gives no values. It crashed, or ran out of time or memory.", "r²SCAN+rVV10": 0.047, "r²SCAN": 0.074, "PBEsol": 0.06, "LDA": 0.032}, {"member": "W in place of Hf, with a charge of +2", "note": "HSE06 gives no values. It crashed, or ran out of time or memory.", "r²SCAN+rVV10": 0.016, "r²SCAN": -0.034, "PBEsol": 0.035, "LDA": 0.104}], "agreement": {"margin": 0.02, "all methods": {"on_each_member's_sign": {"agree": 3, "disagree": 1}, "on_each_pair's_order": {"agree": 3, "disagree": 2, "too_close_to_tell": 1}}, "r²SCAN against r²SCAN+rVV10": {"on_each_member's_sign": {"agree": 3, "disagree": 0, "too_close_to_tell": 1}, "on_each_pair's_order": {"agree": 4, "disagree": 0, "too_close_to_tell": 2}, "mean_difference": -0.0035, "mean_absolute_difference_as_percent_of_the_mean_size": 26.7, "mean_absolute_difference_in_changes_between_members_as_percent_of_their_mean_size": 22.3}, "PBEsol against r²SCAN+rVV10": {"on_each_member's_sign": {"agree": 3, "disagree": 0, "too_close_to_tell": 1}, "on_each_pair's_order": {"agree": 4, "disagree": 0, "too_close_to_tell": 2}, "mean_difference": 0.0118, "mean_absolute_difference_as_percent_of_the_mean_size": 10.4, "mean_absolute_difference_in_changes_between_members_as_percent_of_their_mean_size": 4.8}, "LDA against r²SCAN+rVV10": {"on_each_member's_sign": {"agree": 3, "disagree": 0, "too_close_to_tell": 1}, "on_each_pair's_order": {"agree": 3, "disagree": 1, "too_close_to_tell": 2}, "mean_difference": 0.00975, "mean_absolute_difference_as_percent_of_the_mean_size": 30.4, "mean_absolute_difference_in_changes_between_members_as_percent_of_their_mean_size": 28.1}, "HSE06 against r²SCAN+rVV10": {"on_each_member's_sign": {"agree": 2, "disagree": 0}, "on_each_pair's_order": {"agree": 1, "disagree": 0}, "mean_difference": -0.0185, "mean_absolute_difference_as_percent_of_the_mean_size": 25.1, "mean_absolute_difference_in_changes_between_members_as_percent_of_their_mean_size": 25.1}}}, {"quantity": "the highest climb to pass the defect, in the harder direction, less the clean wall's barrier, in eV", "methods_and_checks": ["Plane-wave PAW DFT at 0 K in the DFT code. The structures are r²SCAN+rVV10's, and the other methods are single points on those, scaled to their own lattices. These barriers are for a periodic cell, and none has been checked against a measurement. In AlN eight defects' effects on one changed by 100% of their mean size, on average, in a cell of twice the area."], "members": [{"member": "La in place of Hf, with a charge of −1", "r²SCAN+rVV10": 0.216, "r²SCAN": 0.205, "PBEsol": 0.195, "LDA": 0.206, "HSE06": 0.189}, {"member": "Si in place of Hf, neutral", "r²SCAN+rVV10": 0.3, "r²SCAN": 0.311, "PBEsol": 0.251, "LDA": 0.223, "HSE06": 0.309}, {"member": "Sr in place of Hf, with a charge of −2", "note": "HSE06 gives no values. It crashed, or ran out of time or memory.", "r²SCAN+rVV10": 0.244, "r²SCAN": 0.231, "PBEsol": 0.224, "LDA": 0.232}, {"member": "W in place of Hf, with a charge of +2", "note": "HSE06 gives no values. It crashed, or ran out of time or memory.", "r²SCAN+rVV10": 0.218, "r²SCAN": 0.244, "PBEsol": 0.212, "LDA": 0.189}], "agreement": {"margin": 0.02, "all methods": {"on_each_member's_sign": {"agree": 4, "disagree": 0}, "on_each_pair's_order": {"agree": 2, "disagree": 0, "too_close_to_tell": 4}}, "r²SCAN against r²SCAN+rVV10": {"on_each_member's_sign": {"agree": 4, "disagree": 0}, "on_each_pair's_order": {"agree": 4, "disagree": 0, "too_close_to_tell": 2}, "mean_difference": 0.00325, "mean_absolute_difference_as_percent_of_the_mean_size": 6.2, "mean_absolute_difference_in_changes_between_members_as_percent_of_their_mean_size": 50.0}, "PBEsol against r²SCAN+rVV10": {"on_each_member's_sign": {"agree": 4, "disagree": 0}, "on_each_pair's_order": {"agree": 4, "disagree": 0, "too_close_to_tell": 2}, "mean_difference": -0.024, "mean_absolute_difference_as_percent_of_the_mean_size": 9.8, "mean_absolute_difference_in_changes_between_members_as_percent_of_their_mean_size": 46.8}, "LDA against r²SCAN+rVV10": {"on_each_member's_sign": {"agree": 4, "disagree": 0}, "on_each_pair's_order": {"agree": 3, "disagree": 0, "too_close_to_tell": 3}, "mean_difference": -0.032, "mean_absolute_difference_as_percent_of_the_mean_size": 13.1, "mean_absolute_difference_in_changes_between_members_as_percent_of_their_mean_size": 78.4}, "HSE06 against r²SCAN+rVV10": {"on_each_member's_sign": {"agree": 2, "disagree": 0}, "on_each_pair's_order": {"agree": 1, "disagree": 0}, "mean_difference": -0.009, "mean_absolute_difference_as_percent_of_the_mean_size": 7.0, "mean_absolute_difference_in_changes_between_members_as_percent_of_their_mean_size": 42.9}}}]}